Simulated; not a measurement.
{"property": "local vibrational modes of a defect", "host": "rock-salt MgO", "formula": "MgO", "defect": "Ga on a site of Mg paired with an interstitial H", "symbol": "Ga_Mg–H_i", "charge": "0", "space_group_of_the_host": "Fm-3m", "series": ["Local modes of an interstitial H paired with another defect, in rock-salt MgO", "Local modes of Ga_Mg–H_i in rock-salt MgO, by charge", "Local modes of Ga_Mg–H_i(0) across hosts"], "method": "Every value is calculated by DFT, and not measured, in the plane-wave PAW program VASP 6.6.1, and is in the meta-GGA r²SCAN unless it's under another method's name. The cell has 78 sites, on the lattice of r²SCAN in our DFT code, with one mean-value k-point, a cutoff of 500 eV and the PAW files Ga_d_GW, H_GW, Mg and O_GW_new. Each run began with a rough one in PBEsol. The form and spin that it starts from were the lowest at this charge in HSE06, in a search of many sites, shapes and spins in our DFT code, on an earlier build, in which this charge is stable for some Fermi levels. That leaves out states whose carrier spreads into the host's bands. Such a search misses a lower form in about 4% of cases. r²SCAN relaxed that start, and moved the light atom (H#1) by ±0.02 Å along three axes. The other force constants began as the perfect supercell's in r²SCAN, with guessed springs for new bonds. Those that a local mode needs were then calculated, by further moves along it, until at least 95% of it lay along calculated moves. That analysis is by our own code. To compare methods, the screened hybrid HSE06 and the GGAs PBEsol and RPBE were each set to relax the defect in that cell, and to move it there along the highest of those modes, up to three (only the highest of a degenerate set), allowing for a small change in their shape. All keep that one lattice. Each method's own would change its values. A stretch's anharmonic levels solve Schrödinger's equation on r²SCAN's curve along that mode alone. That leaves out its coupling to bends, rotation and the neighbours' own motion, which matters most for H between two atoms or in a strong hydrogen bond. There is no dispersion term, spin–orbit coupling, temperature or zero-point expansion of the lattice.", "lab_check": "For modes of H, r²SCAN passed a check against 43 measured lines, mostly stretches, in Si, Ge, III–V and II–VI compounds and oxides. Taking the anharmonic fundamental where one is given, it was 3.3% off on average and 12% at worst, and its changes between defects in one host were 15% off, with the right sign in all 61 that were over 3%. Ten of those stretches have only a harmonic value, which was 5% too high on average. With the same anharmonic shifts, HSE06 was about 4% off (mostly too high), PBEsol 6% (mostly too low) and RPBE 3%. Over both H and heavier atoms, 45 isotope shifts were 4.6% off. Most of the measured lines were read in abstracts, reviews and tables, and no mode in a gap of the host's bands was among them.", "known_error": "In 95 defects in oxides, nitrides and other crystals with wide gaps, a cell of about twice this size changed local modes by 0.5% on average and 2.6% at most, but for one that relaxed otherwise. A 2×2×2 k-mesh changed those of about 120 defects by 0.2% on average and 3% at most. Harder PAW files at 950 eV changed 115 defects' modes by 0.5% on average and 7% at most. Moving every atom changed three defects' by at most 0.2%. A mode near a band's edge can count as local in one cell and not in another, and one can be missed if it's weakly localised, above all in a gap, or if it lies mostly on a displaced neighbour. Under 1,000 cm⁻¹ HSE06's values, which come from its forces, are now and then rough. ", "definitions": "A local mode here lies outside the perfect crystal's phonon bands (over 1% above their top, or in a gap and 2.5% clear of them), and has at least 30% of its kinetic energy on the light atoms and their neighbours. The defect's other atoms may have modes of their own, which are given apart, and only where they were calculated and lie over 2% above the bands. The point group is that of the atoms within about 3 Å of the defect, to 0.05 Å. Modes that it makes degenerate are given as one, at their mean, since the cell's shape and its k-points can split them, and can lower the point group too. Wavenumbers are harmonic unless they're called anharmonic, and are for each element's commonest isotope. Whether a mode shows in infrared absorption or Raman scattering isn't calculated. A light atom's force constants and own wavenumbers are with every other atom held, along its three principal axes, and aren't lines of a spectrum. Its quartiles are those of the wavenumbers among which its kinetic energy along that axis is shared once all atoms move. Inside the host's bands these are rough, since they rest mostly on the perfect crystal's force constants, and are no sharp lines. A small v is a vacancy.", "structure_in_r²SCAN": {"shape": "One Ga lies on a 6-fold site of Mg, with 1 H at 1.46 Å and 3 O at 1.93 Å. One H lies between the sites, with 1 Ga at 1.46 Å, 4 O at 2.01 to 2.41 Å and 3 Mg at 2.06 Å. Those two atoms are 1.46 Å apart.", "point_group": "C3v", "atoms_Å": {"H#1": "0.000 0.000 0.000", "Ga#2": "-0.842 -0.843 -0.845", "Mg#3": "1.366 1.365 -0.708", "Mg#4": "-0.707 1.367 1.365", "Mg#5": "1.367 -0.712 1.369", "O#6": "1.680 -0.788 -0.786"}, "largest_force_left_eV/Å": 0.009}, "electrons_in_r²SCAN": {"net_spin_μB": 0, "least_gap_within_one_spin_at_the_k_point_eV": 4.21, "energies_of_other_net_spins_above_it_unrelaxed_eV": {"2 μB": 4.23}}, "top_of_the_host's_phonon_bands_in_r²SCAN": "703 cm⁻¹, from the force constants of a perfect cell of 160 sites. Those lack the long-range field of the longest longitudinal optical waves, which may lie higher, or in a gap. Without that field a gap among the optical bands can also close, and a mode in it then isn't listed.", "local_modes": [{"r²SCAN_wavenumber_cm⁻¹": 2327, "degeneracy": 1, "lies": "231% above the host's phonon bands", "motion": "It mainly stretches Ga#2–H#1.", "shares_of_its_kinetic_energy": {"H#1": 0.98}, "moves_for_a_longest_of_1": {"H#1": "0.58 0.58 0.58"}, "changes_of_bonds_with_those_moves": {"H#1–Ga#2": 1.02, "H#1–Mg#3": -0.57, "H#1–Mg#4": -0.57, "H#1–Mg#5": -0.57}, "direction_of_H#1's_move": "0° from a ⟨111⟩ direction", "isotopes_in_r²SCAN": [{"change": "D in place of H at H#1", "wavenumber_cm⁻¹": 1660, "shift_cm⁻¹": -666.7, "ratio_of_H's_to_D's": 1.402}], "anharmonic_in_r²SCAN": {"fundamental_cm⁻¹": 2250, "change_from_the_harmonic_%": -3.3, "first_overtone_cm⁻¹": 4430, "fundamental_with_D_cm⁻¹": 1620, "ratio_of_H's_to_D's": 1.389, "change_in_Ga#2–H#1_in_Å_and_energy_in_eV": ["-0.307 1.558", "-0.154 0.300", "0.000 0.000", "0.154 0.184", "0.307 0.597", "0.461 1.109"], "notes": ["Of the terms that are left out, the neighbours' giving way to its mean pull would by itself lower it by roughly 1%."]}, "by_method_cm⁻¹": {"r²SCAN": 2327, "HSE06": 2331, "PBEsol": 2252, "RPBE": 2211}, "methods'_range_as_%_of_their_mean": 5.3}, {"r²SCAN_wavenumber_cm⁻¹": 1159, "degeneracy": 2, "split_in_this_cell_into_cm⁻¹": [1161, 1157], "lies": "65% above the host's phonon bands", "motion": "H#1 moves across its bond to Ga#2: a bend, or wag.", "shares_of_its_kinetic_energy": {"H#1": 0.9, "O#6": 0.03}, "isotopes_in_r²SCAN": [{"change": "D in place of H at H#1", "wavenumber_cm⁻¹": 867, "shift_cm⁻¹": -292.1, "ratio_of_H's_to_D's": 1.337}], "by_method_cm⁻¹": {"r²SCAN": 1161, "HSE06": 1160, "PBEsol": 1087, "RPBE": 1181}, "methods'_range_as_%_of_their_mean": 8.2}], "light_atoms_in_r²SCAN": [{"atom": "H#1", "neighbours_Å": {"Ga#2": 1.46, "Mg#3": 2.056, "Mg#4": 2.057, "Mg#5": 2.062}, "principal_axes": [{"axis": "-0.58 -0.58 -0.58", "force_constant_eV/Å²": 19.7, "own_wavenumber_cm⁻¹": 2307, "quartiles_cm⁻¹": [2330, 2330, 2330]}, {"axis": "-0.82 0.37 0.44", "force_constant_eV/Å²": 4.56, "own_wavenumber_cm⁻¹": 1109, "quartiles_cm⁻¹": [1160, 1160, 1160]}, {"axis": "0.04 -0.73 0.69", "force_constant_eV/Å²": 4.52, "own_wavenumber_cm⁻¹": 1104, "quartiles_cm⁻¹": [1160, 1160, 1160]}], "harmonic_zero_point_energy_saved_by_D_meV": 80}], "bonds_by_method_Å": {"H#1–Ga#2": {"r²SCAN": 1.46, "HSE06": 1.461, "PBEsol": 1.469, "RPBE": 1.475}}, "host_crystal": {"primitive_cell_Å": ["2.1019 -2.1019 0.0000", "-2.1019 0.0000 -2.1019", "2.1019 2.1019 0.0000"], "supercell_matrices": {"78 sites": [[-1, 3, 1], [1, 3, 4], [4, 3, 2]]}}, "run_times": ["r²SCAN relaxation, force constants and local modes, in VASP, in the small cell (79 atoms): 1,437 s on 16 vCPUs (Intel Xeon).", "HSE06 relaxation and displacements, in VASP, in the small cell (79 atoms): 538 s on 32 vCPUs (AMD EPYC).", "PBEsol relaxation and displacements, in VASP, in the small cell (79 atoms): 187 s on 16 vCPUs (AMD EPYC).", "RPBE relaxation and displacements, in VASP, in the small cell (79 atoms): 231 s on 16 vCPUs (Intel Xeon).", "r²SCAN single point at another spin, in VASP, in the small cell (79 atoms): 122 s on 16 vCPUs (Intel Xeon)."]}